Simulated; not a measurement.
{"formula": "FrLuMnSe3", "space_group": "Cmcm", "property": "magnetic ground state among collinear orders", "method": {"name": "r²SCAN+rVV10", "program": "dft", "known_error": "On insulators without a U in our tests, it told rightly whether a magnet has a net moment or is an antiferromagnet in 124 of 135, missed measured ordered moments by 0.4 μB on average, and gave an order to 9 of 22 that really have none."}, "notes": ["The moments are spins alone, and a site's is that within a sphere whose radius is about 0.4 of its atom's shortest bond.", "The values with spin–orbit coupling rest on a further run, with no atom moved and the spins started along c. All the others leave it out.", "Nearly all the compounds of Fr from which the hull is built are copies of like elements' compounds, so a missing competing phase is likelier than usual.", "Without a U, the gap in r²SCAN+rVV10 of a compound with moments on an open d shell can be several times too narrow."], "caution": "Some of these results are doubtful; see the notes after them.", "structure": {"cell": {"a": 4.109, "b": 16.135, "c": 10.84}, "sites": [["Fr", "4c", 0, 0.2598, 0.25], ["Lu", "4a", 0, 0, 0], ["Mn", "4c", 0, 0.5407, 0.25], ["Se", "4c", 0, 0.9487, 0.25], ["Se", "8f", 0, 0.3847, 0.5503]], "relaxed_in": "r²SCAN+rVV10", "starting_structure": "a guess, made by putting other elements into another crystal's structure, with its cell estimated from like compounds, by learned potentials and a fit to DFT's volumes"}, "values": {"magnetic_order": "antiferromagnetic", "kind_of_order_is_decided_in_this_method": true, "net_moment_μB_per_formula_unit": 0.0, "site_moments_μB": {"Mn": [4.12, -4.12]}, "with_spin_orbit": {"sizes_of_spin_moments_μB": {"Mn": 4.11}}, "without_it_on_the_same_k_points": {"sizes_of_spin_moments_μB": {"Mn": 4.12}}, "list_of_orders": [{"order": "the ground state's order (spins opposed in all of the Mn–Mn pairs at 4.13 Å, none at 5.59 Å and half at 8.32 Å)", "energy_meV_per_magnetic_atom": -75}, {"order": "spins opposed in all of the Mn–Mn pairs at 4.13 Å, half at 5.59 Å and half at 8.32 Å", "energy_meV_per_magnetic_atom": -64}, {"order": "spins opposed in all of the Mn–Mn pairs at 4.13 Å, all at 5.59 Å and half at 8.32 Å", "energy_meV_per_magnetic_atom": -54}, {"order": "spins opposed in none of the Mn–Mn pairs at 4.13 Å, all at 5.59 Å and none at 8.32 Å", "energy_meV_per_magnetic_atom": -40}, {"order": "parallel spins", "energy_meV_per_magnetic_atom": 0}]}, "ground_state": {"method": "r²SCAN+rVV10", "program": "dft", "energy_above_hull_meV_per_atom": 0}, "notes_on_the_results": {"notes": ["By their coarse meshes of k-points, the list's energies can be several meV off.", "Spins are opposed in all of the Mn–Mn pairs at 4.11 Å and in none at 5.58 Å. The spins form alternating (110) layers, 4.0 Å apart.", "This is the lowest state found from nine collinear starts. The list's distances and energies, per Mn, are from rougher runs with fewer k-points, on the structure relaxed from parallel spins. With the two compared states relaxed and with the full k-points, this state lies 78 meV per Mn below parallel spins. The list leaves out further states, from −40 up."]}}